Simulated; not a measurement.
{"material": "Fm-3m GeTe(110) on Pm-3m LaAlO₃(110)", "family": "junctions of semiconductors and insulators", "design": {"substrate": "LaAlO3 Pm-3m", "film": "GeTe Fm-3m", "fit": 1}, "method": "One abrupt interface between two stoichiometric slabs in vacuum, at 0 K, with the film strained to the substrate. Indices are on the axes of each space group's standard setting. Each crystal was relaxed beforehand in r²SCAN+rVV10 in VASP. The learned potential PET-MAD ranked its faces and endings, and with D3 chose the arrangement, and but for magnetic metals and some other magnets set the film's thinning and inner displacements and each slab's far face, which DFT holds as they are. r²SCAN+rVV10 in our DFT code (PAW, 480 eV, dipole correction) relaxed up to 6 Å on each side of the interface, and the same atoms of each slab alone, for up to three pairs of endings. The values are those of the pair with the highest work of separation less the cost of its two cuts, which is the potential's less what the bare slabs gain in DFT. Band edges are those of the unstrained bulk crystals in HSE06, plus any spin–orbit shift from r²SCAN in VASP, lined up by the atoms' potentials in each slab's middle, and followed to the interface along any field there.", "check_against_measurements": {"summary": "The valence offsets were compared with published measurements on 103 pairs, whatever face was measured, and the conduction offsets on 40, many of them derived from measured gaps. They were 0.91 and 0.93 eV off (root mean square). Half of the valence offsets were within 0.38 eV, but 19 missed by over 1 eV, and the worst by 3.9 eV. Sorted afterwards, those with a face that is said to be made neutral by a partly filled plane, or with a warning of a field, did no better than predicting no change, and those with a gap of over 6 eV were about 1.2 eV off. The work and the dipole are unchecked. About a fifth of the library was added after this comparison: most of its magnets, ordered alloys and semimetals, every crystal of over 24 atoms, and those with Pr, Nd or a noble gas.", "properties": {"valence offset": {"bar": "missed, with a mean error in a change of 0.92 eV, against a bar of 0.35 and 1.76 for predicting no change", "least_change_taken_as_resolved": "0.95 eV"}, "conduction offset": {"bar": "missed, with a mean error in a change of 0.70 eV, against a bar of 0.35 and 1.42 for predicting no change", "least_change_taken_as_resolved": "0.95 eV"}}}, "known_limit": "Our DFT code often warns that a k-mesh, which is shifted off Γ, lacks the crystal's symmetry. For 107 bulk crystals with that warning, the HSE06 gaps were within 0.1 eV of VASP's. Its effect on the slabs is untested.", "warnings": ["Spin–orbit coupling may close or invert GeTe's gap, which these edges don't allow for, so they may be out by a few tenths of an eV.", "Nothing tests how far the two crystals would react in time, or whether this interface could be grown. Other faces, endings or oxygen contents can give very different values."], "caution": "Some of these results are doubtful; see the notes after them.", "substrate": {"formula": "LaAlO3", "space_group": "Pm-3m", "lattice_lengths_A": [3.775, 3.775, 3.775], "face": "(110)", "cells_in_the_ending": 1, "outer_planes_before_relaxing": "O, LaAlO at 1.3 Å, O₂ at 2.7 Å (the cut goes through a plane of O₂, and leaves it partly filled, with O)", "on_the_relaxed_bare_face": "each element's outermost atom lies at a depth of 0.0 Å for O, 0.9 Å for La and 1.1 Å for Al", "hse06_gap_eV": 4.87, "r2scan_rvv10_gap_without_spin_orbit_coupling_eV": 4.0, "spin_orbit_coupling_included": true, "bare_ionisation_energy_eV": 7.39, "bare_electron_affinity_eV": 2.53}, "film": {"formula": "GeTe", "space_group": "Fm-3m", "lattice_lengths_A": [5.945, 5.945, 5.945], "face": "(110)", "cells_in_the_ending": 1, "outer_planes_before_relaxing": "GeTe, GeTe at 2.1 Å", "on_the_relaxed_bare_face": "each element's outermost atom lies at a depth of 0.0 Å for Te and 0.2 Å for Ge", "note": "The lattice lengths are the unstrained crystal's, and the bare levels the strained film's.", "hse06_gap_eV": 0.28, "r2scan_rvv10_gap_without_spin_orbit_coupling_eV": 0.12, "spin_orbit_coupling_included": true, "bare_ionisation_energy_eV": 4.61, "bare_electron_affinity_eV": 4.33}, "fit": "3 cells of GeTe(110) on 4 of LaAlO₃(110), with [1-1-2] along [001], in 80.6 Å² and 206 atoms; the film is strained by +3.7% and +3.7% in the plane and −1.8% along its normal", "values": {"valence_offset_eV": 3.62, "conduction_offset_eV": -0.97, "work_of_separation_J_per_m2": 0.59, "shortest_distance_across_A": 1.93, "interface_dipole_eV": 0.83, "alignment": "straddling (type I), with the lower conduction edge in GeTe and the higher valence edge in GeTe"}, "standard_errors": {}, "definitions": {"valence_offset_eV": "The film's valence edge less the substrate's.", "conduction_offset_eV": "The film's conduction edge less the substrate's.", "work_of_separation_J_per_m2": "The energy to part the interface into two relaxed slabs, with the film still strained.", "shortest_distance_across_A": "The shortest distance between an atom of the substrate and one of the film.", "interface_dipole_eV": "How far joining raises the film's levels against the substrate's, from where a common vacuum level puts them."}, "search": ["the learned potential PET-MAD, with D3's dispersion, relaxed 32 placings, and has a work of separation of 0.66 J/m² for this one", "LaAlO₃ ends, before relaxing and in one cell of its face, in O, LaAlO at 1.3 Å, O₂ at 2.7 Å (the cut goes through a plane of O₂, and leaves it partly filled, with O)", "GeTe ends, before relaxing and in one cell of its face, in GeTe, GeTe at 2.1 Å"], "other_endings": [], "bonding": "shortest distance across 1.93 Å (Ge–O, the film's atom first); contacts within 1.17 times their covalent radii and 0.7 Å of both atoms' shortest: Ge–O 2.5 per nm² at 1.93–1.94 Å, Te–La 2.5 per nm² at 3.34–3.36 Å, Ge–La 1.2 per nm² at 3.37 Å", "structure": {"cell_A": [[7.55, 0.0, 0.0], [0.0, 10.677, 0.0], [0.0, 0.0, 56.0]], "symbols": "O La Al O O O La Al O O O La Al O O O La Al O O O La Al O O O La Al O O O La Al O O O La Al O O O La Al O O O La Al O O O La Al O O O La Al O O O La Al O O O La Al O O O La Al O O O La Al O O O La Al O O O La Al O O O La Al O O O La Al O O O La Al O O O La Al O O O La Al O O O La Al O O O La Al O O O La Al O O O La Al O O O La Al O O Ge Te Ge Te Ge Te Ge Te Ge Te Ge Te Ge Te Ge Te Ge Te Ge Te Ge Te Ge Te Ge Te Ge Te Ge Te Ge Te Ge Te Ge Te Ge Te Ge Te Ge Te Ge Te Ge Te Ge Te Ge Te Ge Te Ge Te Ge Te Ge Te Ge Te Ge Te Ge Te Ge Te", "substrate_atoms": 140, "positions_from_the_learned_potential_A": [[1.89, 4.32, 7.51], [0.0, 5.28, 8.48], [1.89, 2.82, 8.59], [0.0, 2.53, 8.41], [1.89, 1.28, 9.72], [1.89, 3.9, 10.04], [7.55, 2.65, 11.22], [1.89, 5.34, 11.2], [0.0, 5.36, 11.2], [1.89, 4.06, 12.6], [1.89, 1.38, 12.49], [0.0, 0.0, 13.87], [1.89, 2.67, 13.87], [0.0, 2.67, 13.87], [1.89, 1.33, 15.21], [1.89, 4.0, 15.21], [0.0, 2.67, 16.54], [1.89, 0.0, 16.54], [0.0, 0.0, 16.54], [1.89, 4.0, 17.88], [1.89, 1.33, 17.88], [0.0, 0.0, 19.21], [1.89, 2.67, 19.21], [0.0, 2.67, 19.21], [1.87, 1.39, 20.61], [1.89, 4.07, 20.47], [0.0, 2.66, 21.84], [1.88, 10.67, 21.9], [0.0, 10.67, 21.92], [1.97, 3.84, 22.99], [1.9, 1.23, 23.39], [0.01, 10.62, 24.63], [1.88, 2.77, 24.45], [7.53, 2.57, 24.47], [1.82, 4.25, 25.48], [1.89, 9.66, 7.51], [0.0, 10.61, 8.48], [1.89, 8.16, 8.59], [0.0, 7.87, 8.41], [1.89, 6.62, 9.72], [1.89, 9.23, 10.04], [7.55, 7.99, 11.22], [1.89, 0.0, 11.2], [0.0, 0.02, 11.2], [1.89, 9.4, 12.6], [1.89, 6.72, 12.49], [0.0, 5.34, 13.87], [1.89, 8.01, 13.87], [0.0, 8.01, 13.87], [1.89, 6.67, 15.21], [1.89, 9.34, 15.21], [0.0, 8.01, 16.54], [1.89, 5.34, 16.54], [0.0, 5.34, 16.54], [1.89, 9.34, 17.88], [1.89, 6.67, 17.88], [0.0, 5.34, 19.21], [1.89, 8.01, 19.21], [0.0, 8.01, 19.21], [1.86, 6.72, 20.63], [1.89, 9.38, 20.52], [7.53, 8.0, 21.86], [1.9, 5.32, 21.89], [0.0, 5.32, 21.96], [1.93, 9.26, 23.14], [1.9, 6.54, 23.45], [0.01, 5.3, 24.64], [1.9, 8.08, 24.49], [7.55, 7.94, 24.56], [1.88, 9.37, 25.78], [5.66, 4.32, 7.51], [3.78, 5.28, 8.48], [5.66, 2.82, 8.59], [3.78, 2.53, 8.41], [5.66, 1.28, 9.72], [5.66, 3.9, 10.04], [3.77, 2.65, 11.22], [5.66, 5.34, 11.2], [3.78, 5.36, 11.2], [5.66, 4.06, 12.6], [5.66, 1.38, 12.49], [3.77, 0.0, 13.87], [5.66, 2.67, 13.87], [3.77, 2.67, 13.87], [5.66, 1.33, 15.21], [5.66, 4.0, 15.21], [3.77, 2.67, 16.54], [5.66, 0.0, 16.54], [3.77, 0.0, 16.54], [5.66, 4.0, 17.88], [5.66, 1.33, 17.88], [3.77, 0.0, 19.21], [5.66, 2.67, 19.21], [3.77, 2.67, 19.21], [5.68, 1.37, 20.59], [5.66, 4.03, 20.54], [3.78, 2.66, 21.82], [5.67, 10.67, 21.87], [3.77, 0.03, 21.88], [5.58, 3.96, 23.16], [5.64, 1.24, 23.35], [3.8, 10.63, 24.51], [5.66, 2.74, 24.45], [3.79, 2.51, 24.68], [5.74, 4.07, 25.79], [5.66, 9.66, 7.51], [3.78, 10.61, 8.48], [5.66, 8.16, 8.59], [3.78, 7.87, 8.41], [5.66, 6.62, 9.72], [5.66, 9.23, 10.04], [3.77, 7.99, 11.22], [5.66, 0.0, 11.2], [3.78, 0.02, 11.2], [5.66, 9.4, 12.6], [5.66, 6.72, 12.49], [3.77, 5.34, 13.87], [5.66, 8.01, 13.87], [3.77, 8.01, 13.87], [5.66, 6.67, 15.21], [5.66, 9.34, 15.21], [3.77, 8.01, 16.54], [5.66, 5.34, 16.54], [3.77, 5.34, 16.54], [5.66, 9.34, 17.88], [5.66, 6.67, 17.88], [3.77, 5.34, 19.21], [5.66, 8.01, 19.21], [3.77, 8.01, 19.21], [5.69, 6.72, 20.62], [5.66, 9.39, 20.48], [3.78, 7.98, 21.85], [5.66, 5.35, 21.92], [3.78, 5.4, 21.87], [5.61, 9.21, 23.01], [5.66, 6.59, 23.41], [3.76, 5.28, 24.67], [5.65, 8.15, 24.5], [3.78, 7.87, 24.63], [5.66, 9.75, 25.47], [5.56, 2.9, 48.28], [0.81, 0.91, 48.49], [1.88, 2.84, 46.66], [7.08, 4.5, 46.49], [5.53, 2.93, 44.15], [0.79, 0.93, 44.22], [1.97, 2.77, 42.21], [7.0, 4.55, 42.21], [5.74, 2.77, 40.15], [0.71, 0.99, 40.15], [1.97, 2.77, 38.09], [7.0, 4.55, 38.09], [5.74, 2.77, 36.03], [0.71, 0.99, 36.03], [1.97, 2.77, 33.96], [7.0, 4.55, 33.96], [5.42, 2.73, 31.84], [0.77, 0.95, 31.9], [1.87, 2.92, 29.66], [7.1, 4.58, 29.63], [5.54, 3.25, 27.53], [0.69, 1.08, 27.7], [0.53, 6.46, 48.28], [3.33, 4.47, 48.49], [4.39, 6.4, 46.66], [2.04, 8.06, 46.49], [0.49, 6.49, 44.15], [3.31, 4.49, 44.22], [4.49, 6.33, 42.21], [1.97, 8.11, 42.21], [0.71, 6.33, 40.15], [3.23, 4.55, 40.15], [4.49, 6.33, 38.09], [1.97, 8.11, 38.09], [0.71, 6.33, 36.03], [3.23, 4.55, 36.03], [4.49, 6.33, 33.96], [1.97, 8.11, 33.96], [0.5, 6.47, 32.07], [3.24, 4.42, 31.98], [4.3, 6.52, 29.76], [1.87, 8.09, 29.53], [0.39, 6.48, 27.87], [3.31, 4.74, 27.98], [3.04, 10.02, 48.28], [5.85, 8.03, 48.49], [6.91, 9.96, 46.66], [4.56, 0.94, 46.49], [3.01, 10.05, 44.15], [5.82, 8.05, 44.22], [7.0, 9.89, 42.21], [4.49, 0.99, 42.21], [3.23, 9.89, 40.15], [5.74, 8.11, 40.15], [7.0, 9.89, 38.09], [4.49, 0.99, 38.09], [3.23, 9.89, 36.03], [5.74, 8.11, 36.03], [7.0, 9.89, 33.96], [4.49, 0.99, 33.96], [3.11, 10.19, 31.84], [5.86, 8.15, 31.99], [6.76, 10.01, 29.65], [4.47, 0.96, 29.79], [2.63, 9.87, 27.48], [5.66, 7.9, 27.8]], "relaxed_positions_A": [[1.89, 4.32, 7.51], [0.0, 5.28, 8.48], [1.89, 2.82, 8.59], [0.0, 2.53, 8.41], [1.89, 1.28, 9.72], [1.89, 3.9, 10.04], [7.55, 2.65, 11.22], [1.89, 5.34, 11.2], [0.0, 5.36, 11.2], [1.89, 4.06, 12.6], [1.89, 1.38, 12.49], [0.0, 0.0, 13.87], [1.89, 2.67, 13.87], [0.0, 2.67, 13.87], [1.89, 1.33, 15.21], [1.89, 4.0, 15.21], [0.0, 2.67, 16.54], [1.89, 0.0, 16.54], [0.0, 0.0, 16.54], [1.89, 4.0, 17.88], [1.89, 1.33, 17.88], [0.0, 0.0, 19.21], [1.89, 2.67, 19.21], [0.0, 2.67, 19.21], [1.87, 1.4, 20.62], [1.88, 4.09, 20.45], [0.0, 2.66, 21.87], [1.88, 10.68, 21.9], [0.0, 10.68, 21.91], [1.95, 3.83, 22.97], [1.9, 1.24, 23.39], [0.02, 10.64, 24.66], [1.88, 2.8, 24.45], [7.53, 2.58, 24.47], [1.82, 4.29, 25.45], [1.89, 9.66, 7.51], [0.0, 10.61, 8.48], [1.89, 8.16, 8.59], [0.0, 7.87, 8.41], [1.89, 6.62, 9.72], [1.89, 9.23, 10.04], [7.55, 7.99, 11.22], [1.89, 0.0, 11.2], [0.0, 0.02, 11.2], [1.89, 9.4, 12.6], [1.89, 6.72, 12.49], [0.0, 5.34, 13.87], [1.89, 8.01, 13.87], [0.0, 8.01, 13.87], [1.89, 6.67, 15.21], [1.89, 9.34, 15.21], [0.0, 8.01, 16.54], [1.89, 5.34, 16.54], [0.0, 5.34, 16.54], [1.89, 9.34, 17.88], [1.89, 6.67, 17.88], [0.0, 5.34, 19.21], [1.89, 8.01, 19.21], [0.0, 8.01, 19.21], [1.86, 6.73, 20.63], [1.89, 9.4, 20.51], [7.53, 8.0, 21.88], [1.89, 5.33, 21.89], [-0.0, 5.34, 21.94], [1.92, 9.27, 23.13], [1.9, 6.55, 23.44], [-0.01, 5.33, 24.67], [1.9, 8.1, 24.49], [7.55, 7.96, 24.53], [1.88, 9.37, 25.79], [5.66, 4.32, 7.51], [3.78, 5.28, 8.48], [5.66, 2.82, 8.59], [3.78, 2.53, 8.41], [5.66, 1.28, 9.72], [5.66, 3.9, 10.04], [3.77, 2.65, 11.22], [5.66, 5.34, 11.2], [3.78, 5.36, 11.2], [5.66, 4.06, 12.6], [5.66, 1.38, 12.49], [3.77, 0.0, 13.87], [5.66, 2.67, 13.87], [3.77, 2.67, 13.87], [5.66, 1.33, 15.21], [5.66, 4.0, 15.21], [3.77, 2.67, 16.54], [5.66, 0.0, 16.54], [3.77, 0.0, 16.54], [5.66, 4.0, 17.88], [5.66, 1.33, 17.88], [3.77, 0.0, 19.21], [5.66, 2.67, 19.21], [3.77, 2.67, 19.21], [5.68, 1.38, 20.59], [5.66, 4.05, 20.52], [3.78, 2.66, 21.85], [5.66, 10.66, 21.87], [3.77, 0.04, 21.87], [5.58, 3.96, 23.15], [5.64, 1.25, 23.36], [3.8, 10.66, 24.54], [5.66, 2.76, 24.45], [3.78, 2.54, 24.66], [5.74, 4.06, 25.78], [5.66, 9.66, 7.51], [3.78, 10.61, 8.48], [5.66, 8.16, 8.59], [3.78, 7.87, 8.41], [5.66, 6.62, 9.72], [5.66, 9.23, 10.04], [3.77, 7.99, 11.22], [5.66, 0.0, 11.2], [3.78, 0.02, 11.2], [5.66, 9.4, 12.6], [5.66, 6.72, 12.49], [3.77, 5.34, 13.87], [5.66, 8.01, 13.87], [3.77, 8.01, 13.87], [5.66, 6.67, 15.21], [5.66, 9.34, 15.21], [3.77, 8.01, 16.54], [5.66, 5.34, 16.54], [3.77, 5.34, 16.54], [5.66, 9.34, 17.88], [5.66, 6.67, 17.88], [3.77, 5.34, 19.21], [5.66, 8.01, 19.21], [3.77, 8.01, 19.21], [5.69, 6.73, 20.62], [5.66, 9.41, 20.47], [3.78, 7.97, 21.88], [5.65, 5.35, 21.93], [3.77, 5.4, 21.85], [5.61, 9.2, 23.01], [5.64, 6.6, 23.41], [3.77, 5.31, 24.75], [5.65, 8.16, 24.53], [3.77, 7.9, 24.6], [5.66, 9.77, 25.46], [5.61, 2.85, 48.2], [0.86, 0.87, 48.41], [1.92, 2.79, 46.58], [7.12, 4.45, 46.41], [5.57, 2.88, 44.07], [0.84, 0.89, 44.14], [2.02, 2.72, 42.14], [7.05, 4.5, 42.14], [5.79, 2.72, 40.07], [0.76, 0.94, 40.07], [2.02, 2.72, 38.01], [7.05, 4.5, 38.01], [5.79, 2.72, 35.95], [0.76, 0.94, 35.95], [2.02, 2.72, 33.88], [7.05, 4.5, 33.88], [5.47, 2.73, 31.82], [0.76, 0.85, 31.82], [1.95, 2.84, 29.7], [7.16, 4.51, 29.54], [5.58, 3.16, 27.5], [0.83, 1.09, 27.7], [0.57, 6.41, 48.2], [3.38, 4.43, 48.41], [4.44, 6.35, 46.58], [2.09, 8.01, 46.41], [0.54, 6.44, 44.07], [3.35, 4.45, 44.14], [4.53, 6.28, 42.14], [2.02, 8.06, 42.14], [0.76, 6.28, 40.07], [3.27, 4.5, 40.07], [4.53, 6.28, 38.01], [2.02, 8.06, 38.01], [0.76, 6.28, 35.95], [3.27, 4.5, 35.95], [4.53, 6.28, 33.88], [2.02, 8.06, 33.88], [0.52, 6.48, 32.0], [3.29, 4.42, 31.92], [4.37, 6.41, 29.66], [1.95, 8.0, 29.54], [0.52, 6.41, 27.81], [3.33, 4.56, 27.99], [3.09, 9.97, 48.2], [5.89, 7.99, 48.41], [6.95, 9.91, 46.58], [4.61, 0.89, 46.41], [3.05, 10.0, 44.07], [5.87, 8.0, 44.14], [7.05, 9.84, 42.14], [4.53, 0.94, 42.14], [3.27, 9.84, 40.07], [5.79, 8.06, 40.07], [7.05, 9.84, 38.01], [4.53, 0.94, 38.01], [3.27, 9.84, 35.95], [5.79, 8.06, 35.95], [7.05, 9.84, 33.88], [4.53, 0.94, 33.88], [3.17, 10.11, 31.8], [5.88, 8.1, 31.88], [6.89, 10.09, 29.73], [4.54, 0.92, 29.8], [2.7, 9.81, 27.48], [5.73, 7.65, 27.57]], "largest_force_eV_per_A": 0.075}, "notes_on_the_results": {"warnings": ["LaAlO₃'s bare levels, and so the dipole, are those of its partly filled plane, and may be far from a real surface's. So may the line-up, where the crystals hardly bond."]}, "run_times": ["structure search with the learned potential PET-MAD and D3 (206 atoms): 726 s on 16 vCPUs (AMD EPYC).", "r²SCAN+rVV10 potentials and edges of a bulk crystal in our DFT code, 2 runs (2 to 5 atoms): 3 to 4 s each on 16 vCPUs (AMD EPYC).", "HSE06 band edges of a bulk crystal in our DFT code, 2 runs (2 to 5 atoms): 5 s each on 16 vCPUs (AMD EPYC).", "r²SCAN+rVV10 relaxation of a slab in our DFT code, 3 runs (66 to 206 atoms): 54 to 1,090 s each on 16 vCPUs (AMD EPYC).", "r²SCAN+rVV10 single point of a slab in our DFT code, 3 runs (66 to 206 atoms): 69 to 527 s each on 16 vCPUs (AMD EPYC)."]}